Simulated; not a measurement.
{"property": "energy of a planar fault in a random alloy", "host": "Ir", "host_structure": "fcc", "alloy": "Ir(1−x)Ru(x) at x = 0.167", "fault": "midpoint of the slip by 1/6[1 1 -2] on (1 1 1)", "series": ["The midpoint of the slip by 1/6[1 1 -2] on (1 1 1) in fcc Ir(1−x)Ru(x)"], "definition": "The energy is the excess over the same cell before it slips, for each unit of area. The midpoint lies at or near the top of the slip's barrier. It's the mean over six planes, each slipped in turn, with no atoms changing places, and so with no segregation. The alloy is taken as random, in the host's structure, and needn't be stable so.", "method": "r²SCAN, with plane waves and PAW, in a leaning periodic cell of 72 atoms with no vacuum, and one fault in its 13 Å. The cell is a special quasirandom one of our own making, with as many guests in each plane, annealed so that their pairs, and the changes in those on slipping, are near a random alloy's. Its volume and atoms were relaxed. After each slip the atoms and the cell's height relaxed again, with each atomic plane's centre held sideways. The plane waves faded out smoothly about a cutoff of 570 eV, with Gaussian smearing of 0.2 eV, and energies are taken to zero width. It was relaxed on 3×3×2 k-points, and its energy is on 6×6×4. The DFT code's search for lower electronic states ran on each final structure, on the coarser mesh, and included magnetic ones. PBEsol and RPBE repeated every slip as single points on r²SCAN's structures, at 360 and 360 eV. The structures were scaled by 0.996 for PBEsol and 1.011 for RPBE, which brings the pure host to that functional's own volume. There is no spin–orbit coupling, and no vibration or temperature. r²SCAN took 3 such cells, from different seeds, and the energy is their mean. The other methods took the first alone, and add r²SCAN's change from that to the mean. The details below are the first's.", "known_errors": "The energy of slip hasn't been checked against measurements. Denser k-meshes moved three metallic alloys' energies by about 2 mJ/m² or less, which is up to a third of a small one. Six pure metals in this short cell were within 3 mJ/m² of their own records, which is 16% for Ag. Dilute cells from different seeds can be alike, and then understate the error. ", "fault_energy_mJ_per_m2": {"r2SCAN": 749, "PBEsol": 761, "RPBE": 664}, "agreement": "The methods agree on the sign. They span 97, or 13% of their mean size.", "by_cell_r2SCAN_mJ_per_m2": [750, 749, 750], "by_slip_mJ_per_m2": {"r2SCAN": [753, 752, 753, 755, 743, 745], "PBEsol": [764, 764, 765, 766, 755, 757], "RPBE": [667, 666, 667, 669, 658, 660]}, "standard_deviation_of_single_slips_r2SCAN_mJ_per_m2": 4.8, "at_the_fault_r2SCAN": {"on_the_coarser_mesh_mJ_per_m2": 759, "expansion_along_the_normal_ang": 0.06, "bonds_across_a_plane": {"Ir–Ir": {"count": 16.7, "mean_ang": 2.687}, "Ir–Ru": {"count": 6.7, "mean_ang": 2.686}, "Ru–Ru": {"count": 0.7, "mean_ang": 2.683}}}, "before_the_slip_r2SCAN": {"a_ang": 3.834, "a_over_the_host's": 0.9971, "bonds_in_the_cell": {"Ir–Ir": {"count": 300.0, "mean_ang": 2.715}, "Ir–Ru": {"count": 120.0, "mean_ang": 2.704}, "Ru–Ru": {"count": 12.0, "mean_ang": 2.683}}, "mean_bader_charges_e": {"Ir": -0.07, "Ru": 0.33}, "cell_ang": [[8.133, -4.696, 0.0], [0.0, 9.392, 0.0], [0.0, 0.0, 13.282]], "atoms_ang": ["Ir 1.354 0.785 1.114", "Ru 2.707 3.141 1.108", "Ir 4.059 0.782 1.110", "Ir 5.412 3.127 1.112", "Ir 6.792 0.782 1.108", "Ir 0.011 7.821 1.116", "Ru 1.366 5.467 1.101", "Ir 2.711 -1.568 1.118", "Ir 4.053 5.478 1.099", "Ir 5.416 -1.568 1.097", "Ir 6.775 -3.903 1.094", "Ir 0.012 3.138 1.106", "Ir 2.716 1.553 3.321", "Ir 4.060 3.902 3.320", "Ir 5.416 1.564 3.332", "Ir 6.787 3.905 3.336", "Ir 0.005 6.269 3.320", "Ru 1.369 -0.782 3.320", "Ir 2.705 6.275 3.306", "Ru 4.052 -0.783 3.328", "Ir 5.416 -3.121 3.320", "Ir 6.768 -0.778 3.320", "Ir 0.005 1.555 3.315", "Ir 1.362 3.917 3.309", "Ir -0.003 -0.008 5.531", "Ir 1.366 2.343 5.538", "Ir 2.719 -0.003 5.523", "Ru 4.077 2.352 5.527", "Ir 5.416 0.012 5.528", "Ru 6.762 2.350 5.540", "Ir -0.010 4.706 5.539", "Ir 1.343 7.048 5.518", "Ir 2.715 4.688 5.529", "Ir 4.074 -2.338 5.540", "Ir 5.429 4.686 5.548", "Ir 6.774 -2.352 5.545", "Ir 1.347 0.781 7.747", "Ir 2.719 3.127 7.739", "Ir 4.076 0.776 7.746", "Ir 5.428 3.134 7.731", "Ir 6.775 0.783 7.740", "Ir -0.010 7.834 7.739", "Ir 1.354 5.474 7.746", "Ir 2.730 -1.562 7.756", "Ir 4.085 5.487 7.758", "Ru 5.422 -1.579 7.764", "Ru 6.768 -3.899 7.755", "Ir -0.019 3.120 7.750", "Ir 2.718 1.556 9.961", "Ir 4.072 3.923 9.962", "Ir 5.421 1.554 9.954", "Ir 6.774 3.930 9.959", "Ir 0.000 6.261 9.961", "Ir 1.371 -0.777 9.961", "Ir 2.734 6.277 9.963", "Ru 4.077 -0.807 9.969", "Ru 5.420 -3.111 9.962", "Ir 6.751 -0.807 9.962", "Ir -0.025 1.563 9.955", "Ir 1.352 3.915 9.969", "Ir -0.005 0.011 12.173", "Ir 1.353 2.356 12.184", "Ir 2.719 -0.012 12.174", "Ir 4.062 2.354 12.178", "Ir 5.417 -0.025 12.164", "Ir 6.774 2.342 12.177", "Ir 0.001 4.692 12.189", "Ir 1.367 7.037 12.177", "Ir 2.713 4.704 12.191", "Ru 4.085 -2.343 12.156", "Ir 5.422 4.718 12.172", "Ru 6.762 -2.353 12.158"]}, "run_times": ["r²SCAN relaxation of the perfect crystal, in the DFT code (1 atoms): 14 s on 8 vCPUs (AMD EPYC).", "r²SCAN relaxation and single point of the perfect alloy, in the DFT code, 3 runs (72 atoms): 1,046 to 1,316 s each on 16 vCPUs (AMD EPYC).", "r²SCAN relaxation and single point of the alloy, slipped on one plane, in the DFT code, 18 runs (72 atoms): 859 to 1,429 s each on 16 vCPUs (AMD EPYC).", "PBEsol search for the perfect crystal's volume, in the DFT code (1 atoms): 5 s on 8 vCPUs (AMD EPYC).", "PBEsol single points on r²SCAN's structures, in the DFT code, 7 runs (72 atoms): 218 to 321 s each on 16 vCPUs (AMD EPYC).", "RPBE search for the perfect crystal's volume, in the DFT code (1 atoms): 4 s on 8 vCPUs (AMD EPYC).", "RPBE single points on r²SCAN's structures, in the DFT code, 7 runs (72 atoms): 226 to 311 s each on 16 vCPUs (AMD EPYC)."]}